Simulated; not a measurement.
{"subject": "a clean grain boundary", "material": "RuAl (CsCl type)", "boundary": "Σ19 (116)[1-10] symmetric tilt boundary", "method": "Plane-wave PAW DFT in our DFT code, at 0 K, without vibrations or spin–orbit coupling. The cell is a periodic bicrystal of 100 atoms, with two equivalent boundaries about 12 Å apart. r²SCAN relaxed its atoms (to 0.01 eV/Å, from a shaken start in place of the program's test for saddles) and its third vector, with the other two held at r²SCAN's bulk lattice. The boundary's energy is the bicrystal's excess over the perfect crystal, on the same k-points in the plane. The work of separation is the energy to part one boundary into two faces in the same repeat, so it has no plastic work and no larger reconstruction. The faces are as the cut leaves them, and may keep part of the boundary. They may also be rough, or rebuild within that repeat as they relax. r²SCAN relaxed the faces on a coarser mesh, and their energy is on the bicrystal's. The values in PBEsol and RPBE are single points on r²SCAN's structures, scaled evenly to each method's own bulk volume. The bicrystal's mesh has 60 k-points, a Gaussian smearing of 0.15 eV is extrapolated to none, and the smooth cutoff's middle is 450 eV in r²SCAN, 450 eV in PBEsol and 450 eV in RPBE. The search for lower electronic states was on for these energies.", "search": "Potentials only proposed the structures. 1,049 trials, many with annealing, varied the grains' slide and the boundary's number of atoms, in repeats of up to 2 coincidence cells, at the crystal's own composition. Most ran on the learned potential NEP89, and the learned potential PET-MAD ranked the best. The first two searches, which were independent, ended on the same energy. r²SCAN relaxed 4 candidates, and this is the lowest that ended soundly, or the simplest within 0.003 J/m² plus 0.7% of it. The cut is the weakest that the potential found in 861 trials, in the boundary's own repeat and a larger one. It tried flat and wavy cuts, and others from annealing which side each atom goes to, on a fitted count of broken bonds.", "lab_check": "Our energies of conducting compounds' boundaries have no lab check, as we found no usable measurement.", "our_tests": "These are of samples from all our crystals. Of 62 boundaries searched again, about three times as long and from other seeds, 4 fell by 3 to 5% in energy and no other by over 1%. In 30, grains 1.7 times as thick changed the energy by 1.3% on average (at most 6.5%), and the excess volume by 0.03 Å (10% of its mean). Relaxing 13 again, with no symmetry and the program's own tolerances and test for saddles, left 12 within 0.5%, while one grain of the other transformed. On six, VASP's r²SCAN was within 3% of our DFT code's in the work of separation, and in the energy within 4%, or 0.003 J/m² for a twin of 0.02.", "doubts": ["Its work of separation is an upper bound, as a larger repeat or a further search may find a weaker cut."], "geometry": {"relation": "The upper grain is the lower one turned by 180° about the boundary's normal.", "disorientation_deg": 26.5, "lower_grain's_directions": {"x": "[1-10]", "y": "[33-1]"}, "r²SCAN_lattice_constants_A": [2.983, 2.983, 2.983], "in_series": ["symmetric tilt about [1-10], at 26.5° (the tilt angle, which is 0° on (001))"]}, "boundary_energy_J_m2": {"r²SCAN": 1.56, "PBEsol": 1.582, "RPBE": 1.402}, "work_of_separation_J_m2": {"r²SCAN": 3.35, "PBEsol": 3.59, "RPBE": 2.96}, "agreement": "The methods agree on the sign of the boundary's energy, and span 12% of r²SCAN's value. The methods agree on the sign of the work of separation, and span 19% of r²SCAN's value.", "r²SCAN_plain_faces": {"about": "r²SCAN relaxed the perfect crystal's slab, 14 Å thick or more and in its smallest repeat, at the flat cut on this plane that the potential found weakest. Where the grains' planes differ, it's the mean of their two slabs. They weren't rebuilt, and here lie well above the faces that the boundary's own cut leaves. The work to those faces is the work of that cleaving less the boundary's energy.", "work_of_cleaving_the_perfect_crystal_J_m2": 5.58, "work_of_separation_to_those_faces_J_m2": 4.03}, "r²SCAN_form": {"about": "A bond joins unlike atoms within 3.23 Å, so any between like atoms go uncounted. An atom is disturbed if its nearest shells, of twelve or more atoms, lie, as a root mean square, over a tenth of the shortest bond from their places in either grain. A hole's radius is the distance from its middle to the nearest nucleus. Counts are for one boundary.", "excess_volume_A3_per_A2": 0.2, "repeat_in_coincidence_cells": 1, "repeat's_area_A2": 54.9, "the_boundary's_plane_is": "a glide plane", "disturbed_atoms_per_nm2": 32.8, "net_bonds_missing_per_nm2": 7.3, "bonds_cut_in_separation_per_nm2": 65.6, "shortest_distances_A": {"bicrystal": {"Al–Al": 2.67, "Al–Ru": 2.38, "Ru–Ru": 2.54}, "bulk": {"Al–Al": 2.98, "Al–Ru": 2.58, "Ru–Ru": 2.98}}, "roomiest_hole's_radius_A": {"bicrystal": 1.97, "bulk": 1.67}}, "r²SCAN_sites": {"about": "The 12 most disturbed of the boundary's unlike sites, and then the bulk's.", "columns": ["element", "height_over_the_boundary_A", "in_each_repeat", "bonds", "shortest_bond_A", "mean_bond_A", "voronoi_volume_A3", "bader_charge_e", "moment_muB"], "rows": [["Al", 0.72, 2, 7, 2.38, 2.45, 12.0, 2.1, 0.0], ["Ru", 0.79, 2, 8, 2.42, 2.75, 16.1, -1.35, -0.02], ["Ru", 0.55, 2, 7, 2.47, 2.52, 13.0, -2.2, -0.36], ["Ru", 1.98, 2, 7, 2.49, 2.53, 13.2, -2.1, 0.37], ["Al", 1.03, 2, 8, 2.47, 2.68, 14.9, 1.88, 0.0], ["Al", 0.82, 2, 8, 2.55, 2.62, 13.5, 2.08, 0.0], ["Ru", 0.73, 2, 8, 2.43, 2.58, 13.4, -2.36, -0.03], ["Al", 1.92, 2, 7, 2.51, 2.53, 13.4, 2.1, 0.0], ["Al", 2.59, 2, 8, 2.49, 2.65, 14.4, 1.96, 0.0], ["Al", 2.22, 2, 8, 2.54, 2.62, 13.6, 2.06, 0.0], ["Ru", 2.69, 2, 8, 2.51, 2.62, 13.9, -1.99, -0.03], ["Al", 3.33, 2, 8, 2.51, 2.61, 13.3, 2.11, 0.0], ["Ru", "bulk", null, 8, 2.58, 2.58, 13.3, -2.12, 0.0], ["Al", "bulk", null, 8, 2.58, 2.58, 13.3, 2.12, 0.0]]}, "r²SCAN_other_forms": [{"repeat_in_coincidence_cells": 1, "boundary_energy_J_m2": 1.567, "excess_volume_A3_per_A2": 0.2}, {"repeat_in_coincidence_cells": 2, "boundary_energy_J_m2": 1.779, "excess_volume_A3_per_A2": 0.31}], "r²SCAN_structure": {"about": "The relaxed bicrystal, in Cartesian Å. One boundary lies at z = 12.30, and the other at about 0.", "cell": [[4.219, 0.0, 0.0], [0.0, 13.003, 0.0], [0.0, 0.0, 24.603]], "atoms": ["Ru 1.05 10.91 0.55", "Al 1.05 4.63 0.72", "Ru 3.16 0.07 0.73", "Ru 1.05 2.20 0.79", "Al 3.16 6.63 0.82", "Al 1.05 8.49 1.03", "Al 3.16 10.75 1.92", "Ru 3.16 4.24 1.98", "Al 1.05 12.90 2.22", "Ru 1.05 6.35 2.37", "Al 3.16 1.83 2.59", "Ru 3.16 8.37 2.69", "Ru 1.05 10.39 3.23", "Al 1.05 3.91 3.33", "Ru 3.16 12.51 3.71", "Al 3.16 6.03 3.81", "Ru 1.05 1.54 4.15", "Al 1.05 8.05 4.23", "Al 3.16 10.08 4.68", "Ru 3.16 3.57 4.70", "Al 1.05 12.14 5.14", "Ru 1.05 5.65 5.24", "Al 3.16 1.19 5.64", "Ru 3.16 7.72 5.69", "Al 1.05 3.25 6.15", "Ru 1.05 9.75 6.15", "Ru 3.16 11.78 6.61", "Al 3.16 5.31 6.67", "Ru 1.05 0.86 7.06", "Al 1.05 7.36 7.16", "Ru 3.16 2.93 7.60", "Al 3.16 9.42 7.62", "Al 1.05 11.46 8.07", "Ru 1.05 4.96 8.15", "Al 3.16 0.47 8.49", "Ru 3.16 6.99 8.59", "Al 1.05 2.59 8.97", "Ru 1.05 9.11 9.07", "Ru 3.16 11.14 9.61", "Al 3.16 4.68 9.71", "Ru 1.05 0.15 9.93", "Al 1.05 6.61 10.08", "Ru 3.16 2.26 10.32", "Al 3.16 8.75 10.38", "Al 1.05 11.02 11.27", "Al 3.16 12.87 11.48", "Ru 1.05 4.30 11.51", "Ru 3.16 6.43 11.57", "Al 1.05 1.88 11.58", "Ru 1.05 8.60 11.75", "Ru 3.16 2.09 12.86", "Al 3.16 8.38 13.03", "Ru 1.05 12.93 13.03", "Ru 3.16 10.80 13.09", "Al 1.05 6.37 13.12", "Al 3.16 4.52 13.33", "Al 1.05 2.25 14.22", "Ru 1.05 8.76 14.28", "Al 3.16 0.11 14.52", "Ru 3.16 6.66 14.68", "Al 1.05 11.18 14.89", "Ru 1.05 4.64 14.99", "Ru 3.16 2.61 15.53", "Al 3.16 9.09 15.63", "Ru 1.05 0.49 16.01", "Al 1.05 6.97 16.11", "Ru 3.16 11.46 16.45", "Al 3.16 4.95 16.53", "Al 1.05 2.92 16.99", "Ru 1.05 9.43 17.00", "Al 3.16 0.86 17.45", "Ru 3.16 7.36 17.55", "Al 1.05 11.81 17.94", "Ru 1.05 5.28 17.99", "Al 3.16 9.75 18.45", "Ru 3.16 3.25 18.45", "Ru 1.05 1.22 18.91", "Al 1.05 7.69 18.97", "Ru 3.16 12.15 19.36", "Al 3.16 5.64 19.46", "Ru 1.05 10.07 19.91", "Al 1.05 3.58 19.92", "Al 3.16 1.55 20.37", "Ru 3.16 8.04 20.45", "Al 1.05 12.53 20.79", "Ru 1.05 6.01 20.89", "Al 3.16 10.41 21.27", "Ru 3.16 3.89 21.37", "Ru 1.05 1.87 21.91", "Al 1.05 8.33 22.02", "Ru 3.16 12.85 22.23", "Al 3.16 6.39 22.38", "Ru 1.05 10.74 22.62", "Al 1.05 4.25 22.68", "Al 3.16 1.98 23.57", "Al 1.05 0.13 23.79", "Ru 3.16 8.71 23.81", "Ru 1.05 6.57 23.87", "Al 3.16 11.13 23.88", "Ru 3.16 4.41 24.05"]}, "notes_on_the_results": {"doubts": ["In r²SCAN the bicrystal is spin-polarised.", "In r²SCAN, PBEsol and RPBE the cleaved cell is spin-polarised."]}, "run_times": ["search for the boundary's low forms, on the learned potential NEP89 (in LAMMPS) and the learned potential PET-MAD, 2 runs: 1,003 to 1,084 s each on 16 vCPUs (AMD EPYC).", "r²SCAN relaxation of the bulk, in our DFT code (2 atoms): 21 s on 16 vCPUs (AMD EPYC).", "r²SCAN relaxation of one form of the boundary, with single points of it and of the perfect crystal, in our DFT code, 3 runs (100 atoms): 188 to 243 s each on 16 vCPUs (AMD EPYC, Intel Xeon).", "r²SCAN relaxation of one form of the boundary, with single points of it and of the perfect crystal, in our DFT code (200 atoms): 493 s on 32 vCPUs (AMD EPYC).", "r²SCAN single points of the bicrystal and the perfect crystal, in our DFT code, 3 runs (100 to 200 atoms): 946 to 5,919 s each on 32 vCPUs (AMD EPYC, Intel Xeon).", "search for the weakest cut, on the learned potential PET-MAD, 2 runs (100 to 200 atoms): 102 to 190 s each on 16 vCPUs (AMD EPYC).", "r²SCAN relaxation and single point of the cleaved cell, in our DFT code, 2 runs (100 atoms): 2,169 to 2,821 s each on 32 vCPUs (AMD EPYC).", "search for the weakest cut, by annealing on broken bonds and then on the learned potential PET-MAD, 2 runs (100 to 200 atoms): 301 to 522 s each on 16 vCPUs (AMD EPYC, Intel Xeon).", "r²SCAN relaxation and single point of the cleaved cell, in our DFT code, 2 runs (58 to 100 atoms): 78 to 110 s each on one H100.", "PBEsol relaxation of the bulk, in our DFT code (2 atoms): 11 s on 16 vCPUs (AMD EPYC).", "PBEsol single points of the bicrystal and the perfect crystal, in our DFT code (50 atoms): 338 s on 16 vCPUs (AMD EPYC).", "PBEsol single point of the cleaved cell, in our DFT code (100 atoms): 39 s on one H100.", "RPBE relaxation of the bulk, in our DFT code (2 atoms): 16 s on 16 vCPUs (AMD EPYC).", "RPBE single points of the bicrystal and the perfect crystal, in our DFT code (50 atoms): 293 s on 16 vCPUs (AMD EPYC).", "RPBE single point of the cleaved cell, in our DFT code (100 atoms): 25 s on one H100.", "search for the perfect crystal's weakest flat cut, on the learned potential PET-MAD (58 atoms): 21 s on 8 vCPUs (Intel Xeon)."]}